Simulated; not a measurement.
{"formula": "Rb2BO2(OH)", "space_group": "Pnma", "property": "Bader charges", "method": {"name": "r²SCAN, with Bader's analysis of the density", "program": "our DFT code", "known_error": "In our tests on over 100 crystals, our DFT code's and VASP's mean charges of an element differed by 0.01 e in the median, and by about 0.3 e at most, in perchlorates, where our DFT code's match a calculation with all the electrons."}, "notes": ["Sites are numbered by element in the order of the structure's list, and are given only where an element's atoms differ by 0.05 e or more.", "A Bader charge is not an oxidation state: in a salt it's usually smaller, and in an alloy it also counts how the atoms share the space.", "Our own script averages the atoms' charges, and gives any maximum of the density on a bond between two like atoms of a non-metal or metalloid to those atoms.", "The remaining notes are on the crystal's structure and ground state.", "The gap in r²SCAN is typically 20 to 30% too narrow, by our tests."], "values": {"mean_charges_e": {"Rb": 0.86, "H": 0.61, "B": 2.38, "O": -1.57}, "charges_of_unlike_sites_e": {"O1": -1.49, "O2": -1.63, "O3": -1.6}, "mean_basin_volumes_Å3": {"Rb": 26.0, "H": 1.5, "B": 1.9, "O": 18.4}}, "structure": {"cell": {"a": 9.387, "b": 4.394, "c": 10.964}, "sites": [["Rb", "4c", 0.0658, 0.25, 0.1167], ["Rb", "4c", 0.166, 0.25, 0.4408], ["H", "4c", 0.4334, 0.25, 0.7702], ["B", "4c", 0.1529, 0.25, 0.7538], ["O", "4c", 0.0227, 0.25, 0.68], ["O", "4c", 0.1394, 0.25, 0.8765], ["O", "4c", 0.276, 0.25, 0.6895]], "relaxed_in": "r²SCAN", "starting_structure": "a guess, made by putting other elements into another crystal's structure, and relaxing or resizing it with learned potentials"}, "ground_state": {"method": "r²SCAN", "program": "our DFT code", "energy_above_hull_meV_per_atom": 0, "magnetic_order": "none"}, "notes_on_the_results": {"notes": ["The basins leave out 2% of the cell, where the density is under 0.001 electrons per bohr³."]}, "run_times": {"this_property": ["Our DFT code, r²SCAN single point with Bader charges (28 atoms, 84 k-points): 19 s on 16 vCPUs (Intel Xeon)."]}}